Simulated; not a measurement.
{"formula": "CaMg5", "space_group": "P6/mmm", "property": "Bader charges", "method": {"name": "r²SCAN, with Bader's analysis of the density", "program": "our DFT code", "known_error": "In our tests on over 100 crystals, our DFT code's and VASP's mean charges of an element differed by 0.01 e in the median, and by about 0.3 e at most, in perchlorates, where our DFT code's match a calculation with all the electrons."}, "notes": ["Sites are numbered by element in the order of the structure's list, and are given only where an element's atoms differ by 0.05 e or more.", "A Bader charge is not an oxidation state: in a salt it's usually smaller, and in an alloy it also counts how the atoms share the space.", "Our own script averages the atoms' charges, and gives any maximum of the density on a bond between two like atoms of a non-metal or metalloid to those atoms.", "Electrons between the atoms, as in an electride, count as an atom's unless the density has a maximum there."], "structure": {"cell": {"a": 6.069, "c": 4.996}, "sites": [["Ca", "1a", 0, 0, 0], ["Mg", "2c", "1/3", "2/3", 0], ["Mg", "3g", 0.5, 0, 0.5]], "relaxed_in": "r²SCAN", "starting_structure": "a guess, made by putting other elements into another crystal's structure, and relaxing or resizing it with learned potentials"}, "values": {"mean_charges_e": {"Ca": 1.32, "Mg": 0.58}, "charges_of_unlike_sites_e": {"Mg1": 0.49, "Mg2": 0.64}, "mean_basin_volumes_Å3": {"Ca": 18.6, "Mg": 18.9}, "electrons_outside_the_atoms_per_formula_unit": 4.22}, "ground_state": {"method": "r²SCAN", "program": "our DFT code", "energy_above_hull_meV_per_atom": 45, "magnetic_order": "none"}, "notes_on_the_results": {"notes": ["The density has maxima away from the nuclei, whose 4.22 electrons per formula unit belong to no atom.", "The basins leave out 29% of the cell, where the density is under 0.001 electrons per bohr³ or belongs to no atom."]}, "run_times": {"this_property": ["Our DFT code, r²SCAN single point with Bader charges (6 atoms, 640 k-points): 23 s on 4 vCPUs (AMD EPYC)."]}}